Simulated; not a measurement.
{"material": "Fd-3m LaRu₂(100) on I4/mmm Ba₂HfS₄(001)", "family": "metals on semiconductors and insulators", "design": {"substrate": "Ba2HfS4", "film": "LaRu2", "fit": 1}, "method": "One abrupt interface between two stoichiometric slabs in vacuum, at 0 K, with the film strained to the substrate. Indices are on the axes of each space group's standard setting. Each crystal was relaxed beforehand in r²SCAN+rVV10 in VASP. The learned potential PET-MAD ranked its faces and endings, and with D3 chose the arrangement, and but for magnetic metals and some other magnets set the film's thinning and inner displacements and each slab's far face, which DFT holds as they are. r²SCAN+rVV10 in our DFT code (PAW, 480 eV, dipole correction) relaxed up to 6 Å on each side of the interface, and the same atoms of each slab alone, for up to three pairs of endings. The values are those of the pair with the highest work of separation less the cost of its two cuts, which is the potential's less what the bare slabs gain in DFT. Band edges are those of the unstrained bulk crystals in HSE06, plus any spin–orbit shift from r²SCAN in VASP, lined up by the atoms' potentials in each slab's middle, and followed to the interface along any field there.", "check_against_measurements": {"summary": "The barriers were compared with published measurements on 249 pairs, whatever face was measured and with a pair's two barriers related by its measured gap, and were 0.45 eV off for electrons and 0.53 for holes (root mean square), with the largest misses on wide gaps. Their differences between two substrates under one metal beat predicting none, though for electrons only narrowly without the gaps of over 5 eV, but those between two metals on one substrate didn't: they were 0.44 eV off against 0.38, though 70% of those measured at 0.2 eV or more had the right sign. The works were compared with those of 62 pairs, mostly from liquid drops on ceramics or glass and then raised by 28% (the median by which the solid metals' calculated surface energies exceed their liquids' measured surface tensions), and were 0.76 J/m² too high on average, most of all on nitrides, SiC and diamond, and their differences were worse than predicting none (1.04 against 0.54 J/m²). The dipole is unchecked. Where two metals' barriers were calculated to differ by 0.65 eV or more, the measured difference was typically a third of that, so a ranking of metals is the calculation's, and may not hold in real contacts. The 25 electron barriers that were calculated at 0.6 eV or less, with 1.5 eV or more for holes, were 0.5 eV too low on average. About a fifth of the library was added after this comparison: most of its magnets, ordered alloys and semimetals, every crystal of over 24 atoms, and those with Pr, Nd or a noble gas. Eleven electron barriers with those metals, seven of them Cr's, were then 0.77 eV off, or 0.43 without Cr on BN, which was 2.2 eV too low. Three more were stopped unfinished.", "properties": {"electron barrier": {"bar": "missed, with an error in a change of substrate of 0.63 eV, against a bar of 0.40 and 1.31 for predicting no change", "least_change_taken_as_resolved": "0.65 eV"}, "hole barrier": {"bar": "missed, with an error in a change of substrate of 0.80 eV, against a bar of 0.40 and 1.71 for predicting no change", "least_change_taken_as_resolved": "0.8 eV"}}, "failed": {"a barrier's change between two metals on one substrate": "an error of 0.44 eV, against a bar of 0.40 and 0.38 for predicting no change", "work of separation": "an error in a change of 1.04 J/m², against a bar of 0.45 and 0.54 for predicting no change"}}, "known_limit": "Against measurements of liquid metals on crystals with a gap, this method's works of separation did worse than predicting no change. They are those of ideal, clean faces, and can be many times the measured ones, above all on diamond, SiC and nitrides. Our DFT code often warns that a k-mesh, which is shifted off Γ, lacks the crystal's symmetry. For 107 bulk crystals with that warning, the HSE06 gaps were within 0.1 eV of VASP's. Its effect on the slabs is untested.", "warnings": ["Nothing tests how far the two crystals would react in time, or whether this interface could be grown. Other faces, endings or oxygen contents can give very different values."], "caution": "Some of these results are doubtful; see the notes after them.", "substrate": {"formula": "Ba2HfS4", "space_group": "I4/mmm", "lattice_lengths_A": [4.922, 4.922, 15.737], "face": "(001)", "cells_in_the_ending": 1, "outer_planes_before_relaxing": "S, Ba at 0.3 Å, HfS₂ at 2.6 Å", "on_the_relaxed_bare_face": "each element's outermost atom lies at a depth of 0.0 Å for S, 0.4 Å for Ba and 2.5 Å for Hf", "hse06_gap_eV": 1.62, "r2scan_rvv10_gap_without_spin_orbit_coupling_eV": 1.15, "spin_orbit_coupling_included": true, "bare_ionisation_energy_eV": 4.9, "bare_electron_affinity_eV": 3.27}, "film": {"formula": "LaRu2", "space_group": "Fd-3m", "lattice_lengths_A": [7.657, 7.657, 7.657], "face": "(100)", "cells_in_the_ending": 1, "outer_planes_before_relaxing": "Ru₂, La at 1.0 Å, Ru₂ at 1.9 Å, La at 2.9 Å", "on_the_relaxed_bare_face": "each element's outermost atom lies at a depth of 0.0 Å for La and 0.0 Å for Ru", "note": "The lattice lengths are the unstrained crystal's, and the bare levels the strained film's.", "bare_work_function_eV": 3.77}, "fit": "4 cells of LaRu₂(100) on 5 of Ba₂HfS₄(001), with [01-1] along [2-10], in 121.1 Å² and 189 atoms; the film is strained by +1.6% and +1.6% in the plane and −3.4% along its normal", "values": {"electron_barrier_eV": -0.71, "hole_barrier_eV": 2.34, "work_of_separation_J_per_m2": 1.31, "shortest_distance_across_A": 2.36, "interface_dipole_eV": 1.21}, "standard_errors": {"electron_barrier_eV": 0.71, "hole_barrier_eV": 0.71, "interface_dipole_eV": 0.71}, "definitions": {"electron_barrier_eV": "The substrate's conduction edge less the Fermi level.", "hole_barrier_eV": "The Fermi level less the substrate's valence edge.", "work_of_separation_J_per_m2": "The energy to part the interface into two relaxed slabs, with the film still strained.", "shortest_distance_across_A": "The shortest distance between an atom of the substrate and one of the film.", "interface_dipole_eV": "How far joining raises the film's levels against the substrate's, from where a common vacuum level puts them.", "standard_errors": "Rough allowances for tied endings, a field in a slab, charge in r²SCAN's bands or a semimetal's gap on the k-mesh. They aren't statistical, and leave out the method's own error."}, "search": ["the learned potential PET-MAD, with D3's dispersion, relaxed 30 placings of 3 pairs of endings, and has a work of separation of 1.38 J/m² for this one", "Ba₂HfS₄ ends, before relaxing and in one cell of its face, in S, Ba at 0.3 Å, HfS₂ at 2.6 Å", "LaRu₂ ends, before relaxing and in one cell of its face, in Ru₂, La at 1.0 Å, Ru₂ at 1.9 Å, La at 2.9 Å"], "other_endings": ["in the same DFT with LaRu₂ ending in Ru, La at 1.0 Å, Ru₂ at 1.9 Å, La at 2.9 Å (the cut goes through a plane of Ru₂, and leaves it partly filled, with Ru), which ranks 0.15 J/m² behind: electron barrier −0.66 eV, hole barrier 2.28 eV, dipole +0.49 eV and work of separation 1.26 J/m², with a bare work function of 3.11 eV for LaRu₂ and Ru–S nearest across (its joined cell's furthest atom, of Ru, moved 2.07 Å; less sure, for charge in r²SCAN's own bands, a negative barrier, a rearranged joined cell and a rearranged bare slab)", "in the same DFT with LaRu₂ ending in La, Ru₂ at 1.0 Å, La at 1.9 Å, Ru₂ at 2.9 Å, which ranks 0.29 J/m² behind: electron barrier −0.87 eV, hole barrier 2.49 eV, dipole +0.08 eV and work of separation 0.95 J/m², with a bare work function of 2.48 eV for LaRu₂ and Ru–S nearest across (its joined cell's furthest atom, of S, moved 1.46 Å; less sure, for charge in r²SCAN's own bands, a negative barrier, a rearranged joined cell, a rearranged bare slab and the start of a reaction or of mixing)"], "bonding": "shortest distance across 2.36 Å (Ru–S, the film's atom first); contacts within 1.17 times their covalent radii and 0.7 Å of both atoms' shortest: Ru–S 5.8 per nm² at 2.36–2.49 Å, La–S 1.7 per nm² at 2.82–2.93 Å, Ru–Ba 0.8 per nm² at 3.12 Å, La–Ba 1.7 per nm² at 3.56–3.62 Å", "structure": {"cell_A": [[4.922, 9.844, 0.0], [-9.844, 4.922, 0.0], [0.0, 0.0, 48.0]], "symbols": "S Ba Hf S S Ba S S Ba Hf S S Ba S S Ba Hf S S Ba S S Ba Hf S S Ba S S Ba Hf S S Ba S S Ba Hf S S Ba S S Ba Hf S S Ba S S Ba Hf S S Ba S S Ba Hf S S Ba S S Ba Hf S S Ba S S Ba Hf S S Ba S S Ba Hf S S Ba S S Ba Hf S S Ba S S Ba Hf S S Ba S S Ba Hf S S Ba S La Ru Ru La Ru Ru La Ru Ru La Ru Ru La Ru Ru La Ru Ru La Ru Ru La Ru Ru La Ru Ru La Ru Ru La Ru Ru La Ru Ru La Ru Ru La Ru Ru La Ru Ru La Ru Ru La Ru Ru La Ru Ru La Ru Ru La Ru Ru La Ru Ru La Ru Ru La Ru Ru La Ru Ru La Ru Ru La Ru Ru La Ru Ru La Ru Ru", "substrate_atoms": 105, "positions_from_the_learned_potential_A": [[-0.0, 9.84, 6.6], [-2.46, 7.38, 7.02], [0.0, 9.84, 9.12], [-2.46, 9.84, 9.16], [0.0, 7.38, 9.16], [-2.46, 7.38, 11.39], [-0.0, 9.84, 11.71], [-2.46, 7.38, 14.47], [-0.0, 9.84, 14.79], [-2.46, 7.38, 17.03], [-0.0, 7.38, 17.03], [-2.46, 9.84, 17.03], [-4.92, 4.92, 19.26], [-2.46, 7.38, 19.58], [-0.0, 9.84, 22.34], [-2.46, 7.38, 22.66], [-4.9, 4.94, 24.79], [-2.45, 5.03, 25.21], [-4.9, 7.38, 25.16], [-2.26, 7.94, 27.25], [-5.23, 4.66, 27.86], [-4.93, 4.92, 6.6], [-2.46, 12.3, 7.02], [-4.92, 4.92, 9.12], [-7.38, 4.92, 9.16], [-4.92, 2.46, 9.16], [-2.46, 12.31, 11.39], [-4.92, 4.92, 11.71], [-2.46, 12.31, 14.47], [-4.92, 4.92, 14.79], [-2.46, 12.31, 17.03], [-0.0, 12.31, 17.03], [-7.38, 4.92, 17.03], [-4.92, 9.84, 19.26], [-2.46, 12.31, 19.58], [-4.92, 4.92, 22.34], [-2.46, 12.31, 22.66], [-4.94, 9.83, 24.82], [-2.45, 9.86, 24.86], [-4.97, 12.27, 24.8], [-2.55, 12.37, 26.8], [-4.82, 10.15, 27.64], [-4.93, 9.84, 6.6], [-7.38, 7.38, 7.02], [-4.92, 9.84, 9.12], [-7.38, 9.84, 9.16], [-4.92, 7.38, 9.16], [-7.38, 7.38, 11.39], [-4.92, 9.84, 11.71], [-7.38, 7.38, 14.47], [-4.92, 9.84, 14.79], [-7.38, 7.38, 17.03], [-4.92, 7.38, 17.03], [2.46, 4.92, 17.03], [-9.84, 4.92, 19.26], [-7.38, 7.38, 19.58], [-4.92, 9.84, 22.34], [-7.38, 7.38, 22.66], [4.9, 9.82, 24.78], [-7.37, 4.94, 24.79], [-0.07, 2.47, 24.91], [-7.6, 7.03, 27.07], [-4.9, 14.63, 27.3], [4.92, 9.84, 6.6], [2.46, 7.38, 7.02], [-4.92, 14.76, 9.12], [2.46, 9.84, 9.16], [-4.92, 12.3, 9.16], [2.46, 7.38, 11.39], [4.92, 9.84, 11.71], [2.46, 7.38, 14.47], [4.92, 9.84, 14.79], [2.46, 7.38, 17.03], [-4.92, 12.31, 17.03], [2.46, 9.84, 17.03], [0.0, 4.92, 19.26], [2.46, 7.38, 19.58], [4.92, 9.84, 22.34], [2.46, 7.38, 22.66], [-0.01, 4.92, 24.79], [-7.4, 9.76, 25.04], [0.02, 7.37, 25.01], [2.51, 7.35, 27.08], [0.23, 4.78, 27.82], [-0.0, 4.92, 6.6], [-2.46, 2.46, 7.02], [0.0, 4.92, 9.12], [-2.46, 4.92, 9.16], [0.0, 2.46, 9.16], [-2.46, 2.46, 11.39], [-0.0, 4.92, 11.71], [-2.46, 2.46, 14.47], [-0.0, 4.92, 14.79], [-2.46, 2.46, 17.03], [-0.0, 2.46, 17.03], [-2.46, 4.92, 17.03], [0.0, 9.84, 19.26], [-2.46, 2.46, 19.58], [-0.0, 4.92, 22.34], [-2.46, 2.46, 22.66], [0.03, 9.86, 24.82], [2.46, 9.82, 24.85], [-4.88, 2.5, 24.91], [-2.46, 2.38, 27.07], [0.13, 9.95, 27.47], [-1.57, 2.59, 41.4], [-2.28, 7.39, 40.41], [-3.38, 5.2, 40.41], [-0.37, 5.06, 39.54], [-0.38, 1.99, 38.81], [-2.81, 3.21, 38.82], [-2.82, 6.29, 37.68], [-1.01, 3.78, 36.84], [0.28, 6.36, 36.84], [-4.05, 3.84, 35.9], [-1.55, 5.67, 35.03], [0.82, 4.48, 35.05], [-1.54, 2.61, 33.98], [-2.27, 7.47, 33.07], [-3.35, 5.18, 33.18], [-0.33, 5.11, 32.16], [2.13, 7.06, 31.03], [-2.93, 3.21, 31.34], [-2.92, 5.89, 30.03], [-0.8, 3.71, 29.69], [0.23, 6.36, 29.63], [0.89, 7.51, 41.4], [-4.74, 2.47, 40.41], [-0.91, 10.12, 40.41], [2.1, 9.99, 39.54], [2.08, 6.91, 38.81], [-0.34, 8.13, 38.82], [-0.36, 11.22, 37.68], [1.45, 8.7, 36.84], [-2.18, 1.44, 36.84], [-1.59, 8.76, 35.9], [0.91, 10.59, 35.03], [3.28, 9.4, 35.05], [0.82, 7.52, 33.94], [-4.78, 2.47, 33.19], [-1.0, 10.04, 33.09], [2.07, 9.95, 32.3], [-0.04, 1.98, 31.2], [-0.59, 8.25, 31.06], [-0.53, 11.23, 30.0], [1.31, 9.06, 29.52], [-2.24, 1.32, 29.98], [-6.49, 5.05, 41.4], [-7.2, 9.85, 40.41], [-8.3, 7.66, 40.41], [-5.29, 7.52, 39.54], [-5.3, 4.45, 38.81], [-7.73, 5.67, 38.82], [-7.74, 8.76, 37.68], [-5.93, 6.24, 36.84], [-4.64, 8.82, 36.84], [-8.97, 6.3, 35.9], [-6.47, 8.13, 35.03], [-4.1, 6.94, 35.05], [-6.56, 5.09, 34.03], [-7.16, 10.0, 33.13], [-8.26, 7.69, 33.13], [-5.25, 7.56, 32.26], [-2.78, 9.18, 31.05], [-7.7, 5.88, 31.11], [-7.57, 9.01, 30.05], [-5.66, 6.42, 29.47], [-4.68, 8.57, 29.42], [-4.03, 9.97, 41.4], [-9.66, 4.93, 40.41], [-5.84, 12.58, 40.41], [-2.83, 12.45, 39.54], [-2.84, 9.37, 38.81], [-5.27, 10.59, 38.82], [-5.28, 13.68, 37.68], [-3.47, 11.16, 36.84], [-7.1, 3.9, 36.84], [-6.51, 11.22, 35.9], [-4.01, 13.05, 35.03], [-1.64, 11.86, 35.05], [-4.02, 10.0, 34.0], [-9.57, 5.07, 33.12], [-5.81, 12.61, 33.14], [-2.84, 12.47, 32.21], [-5.16, 4.29, 31.43], [-5.53, 10.94, 31.27], [-5.11, 13.87, 29.98], [-3.8, 11.06, 29.66], [-6.79, 4.05, 29.68]], "relaxed_positions_A": [[-0.0, 9.84, 6.6], [-2.46, 7.38, 7.02], [0.0, 9.84, 9.12], [-2.46, 9.84, 9.16], [0.0, 7.38, 9.16], [-2.46, 7.38, 11.39], [0.0, 9.84, 11.71], [-2.46, 7.38, 14.47], [0.0, 9.84, 14.79], [-2.46, 7.38, 17.03], [0.0, 7.38, 17.03], [-2.46, 9.84, 17.03], [-4.92, 4.92, 19.26], [-2.46, 7.38, 19.58], [0.0, 9.84, 22.34], [-2.46, 7.38, 22.66], [-4.91, 4.94, 24.8], [-2.46, 5.02, 25.15], [-4.91, 7.38, 25.12], [-2.24, 7.78, 27.18], [-5.13, 4.69, 27.84], [-4.93, 4.92, 6.6], [-2.46, 12.3, 7.02], [-4.92, 4.92, 9.12], [-7.38, 4.92, 9.16], [-4.92, 2.46, 9.16], [-2.46, 12.31, 11.39], [-4.92, 4.92, 11.71], [-2.46, 12.31, 14.47], [-4.92, 4.92, 14.79], [-2.46, 12.31, 17.03], [0.0, 12.31, 17.03], [-7.38, 4.92, 17.03], [-4.92, 9.84, 19.26], [-2.46, 12.31, 19.58], [-4.92, 4.92, 22.34], [-2.46, 12.31, 22.66], [-4.95, 9.83, 24.83], [-2.46, 9.85, 24.89], [-4.97, 12.27, 24.8], [-2.55, 12.37, 26.8], [-4.95, 10.13, 27.66], [-4.93, 9.84, 6.6], [-7.38, 7.38, 7.02], [-4.92, 9.84, 9.12], [-7.38, 9.84, 9.16], [-4.92, 7.38, 9.16], [-7.38, 7.38, 11.39], [-4.92, 9.84, 11.71], [-7.38, 7.38, 14.47], [-4.92, 9.84, 14.79], [-7.38, 7.38, 17.03], [-4.92, 7.38, 17.03], [2.46, 4.92, 17.03], [-9.84, 4.92, 19.26], [-7.38, 7.38, 19.58], [-4.92, 9.84, 22.34], [-7.38, 7.38, 22.66], [4.89, 9.83, 24.81], [-7.37, 4.93, 24.79], [-0.07, 2.48, 24.89], [-7.55, 7.09, 27.01], [-4.92, 14.67, 27.31], [4.92, 9.84, 6.6], [2.46, 7.38, 7.02], [-4.92, 14.76, 9.12], [2.46, 9.84, 9.16], [-4.92, 12.3, 9.16], [2.46, 7.38, 11.39], [4.92, 9.84, 11.71], [2.46, 7.38, 14.47], [4.92, 9.84, 14.79], [2.46, 7.38, 17.03], [-4.92, 12.31, 17.03], [2.46, 9.84, 17.03], [0.0, 4.92, 19.26], [2.46, 7.38, 19.58], [4.92, 9.84, 22.34], [2.46, 7.38, 22.66], [-0.01, 4.92, 24.8], [-7.41, 9.77, 25.01], [0.03, 7.37, 24.94], [2.48, 7.4, 27.05], [0.11, 4.86, 27.81], [-0.0, 4.92, 6.6], [-2.46, 2.46, 7.02], [0.0, 4.92, 9.12], [-2.46, 4.92, 9.16], [0.0, 2.46, 9.16], [-2.46, 2.46, 11.39], [0.0, 4.92, 11.71], [-2.46, 2.46, 14.47], [0.0, 4.92, 14.79], [-2.46, 2.46, 17.03], [0.0, 2.46, 17.03], [-2.46, 4.92, 17.03], [0.0, 9.84, 19.26], [-2.46, 2.46, 19.58], [0.0, 4.92, 22.34], [-2.46, 2.46, 22.66], [0.02, 9.86, 24.84], [2.45, 9.83, 24.82], [-4.9, 2.49, 24.9], [-2.46, 2.38, 27.02], [0.11, 9.9, 27.47], [-1.56, 2.6, 41.42], [-2.26, 7.4, 40.43], [-3.36, 5.21, 40.43], [-0.35, 5.08, 39.56], [-0.36, 2.0, 38.83], [-2.79, 3.22, 38.84], [-2.81, 6.31, 37.7], [-0.99, 3.79, 36.86], [0.3, 6.37, 36.86], [-4.04, 3.85, 35.92], [-1.54, 5.68, 35.05], [0.83, 4.49, 35.07], [-1.61, 2.65, 34.04], [-2.22, 7.38, 33.06], [-3.44, 5.2, 33.16], [-0.33, 5.12, 32.19], [2.11, 7.16, 31.06], [-2.84, 3.09, 31.33], [-2.92, 5.78, 30.04], [-0.72, 3.65, 29.69], [0.27, 6.38, 29.65], [0.9, 7.52, 41.42], [-4.73, 2.48, 40.43], [-0.9, 10.13, 40.43], [2.11, 10.0, 39.56], [2.1, 6.93, 38.83], [-0.33, 8.14, 38.84], [-0.35, 11.23, 37.7], [1.47, 8.71, 36.86], [-2.16, 1.45, 36.86], [-1.57, 8.77, 35.92], [0.92, 10.61, 35.05], [3.3, 9.41, 35.07], [0.89, 7.52, 34.0], [-4.84, 2.47, 33.24], [-0.93, 9.98, 33.03], [2.09, 9.98, 32.3], [0.15, 2.0, 31.27], [-0.67, 8.24, 31.1], [-0.52, 11.22, 30.01], [1.36, 9.13, 29.48], [-2.14, 1.29, 29.93], [-6.48, 5.06, 41.42], [-7.19, 9.86, 40.43], [-8.28, 7.67, 40.43], [-5.27, 7.54, 39.56], [-5.29, 4.47, 38.83], [-7.71, 5.68, 38.84], [-7.73, 8.77, 37.7], [-5.91, 6.25, 36.86], [-4.62, 8.83, 36.86], [-8.96, 6.31, 35.92], [-6.46, 8.14, 35.05], [-4.09, 6.95, 35.07], [-6.61, 5.15, 34.05], [-7.06, 10.02, 33.08], [-8.28, 7.8, 33.15], [-5.23, 7.55, 32.25], [-2.85, 9.18, 31.01], [-7.56, 5.87, 31.08], [-7.49, 9.1, 30.02], [-5.67, 6.39, 29.45], [-4.61, 8.53, 29.36], [-4.02, 9.99, 41.42], [-9.65, 4.94, 40.43], [-5.82, 12.59, 40.43], [-2.81, 12.46, 39.56], [-2.82, 9.39, 38.83], [-5.25, 10.61, 38.84], [-5.27, 13.69, 37.7], [-3.45, 11.17, 36.86], [-7.09, 3.91, 36.86], [-6.5, 11.24, 35.92], [-4.0, 13.07, 35.05], [-1.63, 11.87, 35.07], [-3.95, 9.95, 34.03], [-9.6, 5.13, 33.07], [-5.71, 12.67, 33.17], [-2.81, 12.45, 32.26], [-5.07, 4.22, 31.47], [-5.53, 10.98, 31.35], [-5.02, 13.88, 30.01], [-3.86, 11.04, 29.62], [-6.62, 3.99, 29.64]], "largest_force_eV_per_A": 0.071}, "notes_on_the_results": {"warnings": ["The Fermi level has reached r²SCAN's own conduction band, whose carriers hold it back, so the barriers are less sure. The edges are read just behind the relaxed atoms.", "A negative barrier's size isn't reliable, since the edges were corrected after the charge had settled, and the k-mesh misses the band's extremum. It means that there is little or no barrier, and that the other is about the gap."]}, "run_times": ["structure search with the learned potential PET-MAD and D3 (189 atoms): 414 s on 16 vCPUs (AMD EPYC).", "r²SCAN+rVV10 potentials and edges of a bulk crystal in our DFT code (7 atoms): 10 s on 16 vCPUs (AMD EPYC).", "HSE06 band edges of a bulk crystal in our DFT code (7 atoms): 9 s on 16 vCPUs (AMD EPYC).", "r²SCAN+rVV10 relaxation of a slab in our DFT code, 8 runs (84 to 189 atoms): 115 to 2,738 s each on 16 vCPUs (AMD EPYC, Intel Xeon).", "r²SCAN+rVV10 single point of a slab in our DFT code, 3 runs (189 atoms): 419 to 666 s each on 60 vCPUs (Intel Xeon).", "r²SCAN+rVV10 single point of a slab in our DFT code, 4 runs (84 to 105 atoms): 196 to 333 s each on 16 vCPUs (AMD EPYC, Intel Xeon)."]}